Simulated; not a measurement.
{"material": "I-42m Ag₂ZnSnS₄(110) on R-3m Ba₃Nb₂O₈(01-12)", "family": "junctions of semiconductors and insulators", "design": {"substrate": "Ba3Nb2O8", "film": "Ag2ZnSnS4", "fit": 1}, "method": "One abrupt interface between two stoichiometric slabs in vacuum, at 0 K, with the film strained to the substrate. Indices are on the axes of each space group's standard setting. Each crystal was relaxed beforehand in r²SCAN+rVV10 in VASP. The learned potential PET-MAD ranked its faces and endings, and with D3 chose the arrangement, and but for magnetic metals and some other magnets set the film's thinning and inner displacements and each slab's far face, which DFT holds as they are. r²SCAN+rVV10 in our DFT code (PAW, 480 eV, dipole correction) relaxed up to 6 Å on each side of the interface, and the same atoms of each slab alone, for up to three pairs of endings. The values are those of the pair with the highest work of separation less the cost of its two cuts, which is the potential's less what the bare slabs gain in DFT. Band edges are those of the unstrained bulk crystals in HSE06, plus any spin–orbit shift from r²SCAN in VASP, lined up by the atoms' potentials in each slab's middle, and followed to the interface along any field there.", "check_against_measurements": {"summary": "The valence offsets were compared with published measurements on 103 pairs, whatever face was measured, and the conduction offsets on 40, many of them derived from measured gaps. They were 0.91 and 0.93 eV off (root mean square). Half of the valence offsets were within 0.38 eV, but 19 missed by over 1 eV, and the worst by 3.9 eV. Sorted afterwards, those with a face that is said to be made neutral by a partly filled plane, or with a warning of a field, did no better than predicting no change, and those with a gap of over 6 eV were about 1.2 eV off. The work and the dipole are unchecked. About a fifth of the library was added after this comparison: most of its magnets, ordered alloys and semimetals, every crystal of over 24 atoms, and those with Pr, Nd or a noble gas.", "properties": {"valence offset": {"bar": "missed, with a mean error in a change of 0.92 eV, against a bar of 0.35 and 1.76 for predicting no change", "least_change_taken_as_resolved": "0.95 eV"}, "conduction offset": {"bar": "missed, with a mean error in a change of 0.70 eV, against a bar of 0.35 and 1.42 for predicting no change", "least_change_taken_as_resolved": "0.95 eV"}}}, "known_limit": "Our DFT code often warns that a k-mesh, which is shifted off Γ, lacks the crystal's symmetry. For 107 bulk crystals with that warning, the HSE06 gaps were within 0.1 eV of VASP's. Its effect on the slabs is untested.", "warnings": ["Nothing tests how far the two crystals would react in time, or whether this interface could be grown. Other faces, endings or oxygen contents can give very different values."], "caution": "Some of these results are doubtful; see the notes after them.", "substrate": {"formula": "Ba3Nb2O8", "space_group": "R-3m", "lattice_lengths_A": [6.006, 6.006, 21.349], "face": "(01-12)", "cells_in_the_ending": 1, "outer_planes_before_relaxing": "O, BaO at 0.4 Å, Nb at 1.3 Å, BaO₂ at 2.1 Å", "on_the_relaxed_bare_face": "each element's outermost atom lies at a depth of 0.0 Å for O, 0.6 Å for Ba and 1.4 Å for Nb", "hse06_gap_eV": 6.19, "r2scan_rvv10_gap_without_spin_orbit_coupling_eV": 5.24, "spin_orbit_coupling_included": true, "bare_ionisation_energy_eV": 6.84, "bare_electron_affinity_eV": 0.65}, "film": {"formula": "Ag2ZnSnS4", "space_group": "I-42m", "lattice_lengths_A": [5.451, 5.451, 12.152], "face": "(110)", "cells_in_the_ending": 1, "outer_planes_before_relaxing": "AgS, ZnSnS₂ at 2.0 Å (the cut goes through a plane of Ag₂S₂, and leaves it partly filled, with AgS)", "on_the_relaxed_bare_face": "each element's outermost atom lies at a depth of 0.0 Å for S, 0.9 Å for Ag, 2.0 Å for Sn and 2.6 Å for Zn", "note": "The lattice lengths are the unstrained crystal's, and the bare levels the strained film's.", "hse06_gap_eV": 1.32, "r2scan_rvv10_gap_without_spin_orbit_coupling_eV": 0.64, "spin_orbit_coupling_included": true, "bare_ionisation_energy_eV": 6.52, "bare_electron_affinity_eV": 5.19}, "fit": "2 cells of Ag₂ZnSnS₄(110) on 2 of Ba₃Nb₂O₈(01-12), with [1-10] along [01-1-1], in 95.1 Å² and 200 atoms; the film is strained by +2.7% and −1.1% in the plane and −0.3% along its normal", "values": {"valence_offset_eV": 1.11, "conduction_offset_eV": -3.76, "work_of_separation_J_per_m2": 0.5, "shortest_distance_across_A": 2.18, "interface_dipole_eV": 0.78, "alignment": "straddling (type I), with the lower conduction edge in Ag₂ZnSnS₄ and the higher valence edge in Ag₂ZnSnS₄"}, "standard_errors": {}, "definitions": {"valence_offset_eV": "The film's valence edge less the substrate's.", "conduction_offset_eV": "The film's conduction edge less the substrate's.", "work_of_separation_J_per_m2": "The energy to part the interface into two relaxed slabs, with the film still strained.", "shortest_distance_across_A": "The shortest distance between an atom of the substrate and one of the film.", "interface_dipole_eV": "How far joining raises the film's levels against the substrate's, from where a common vacuum level puts them."}, "search": ["the learned potential PET-MAD, with D3's dispersion, relaxed 32 placings, and has a work of separation of 0.54 J/m² for this one", "Ba₃Nb₂O₈ ends, before relaxing and in one cell of its face, in O, BaO at 0.4 Å, Nb at 1.3 Å, BaO₂ at 2.1 Å", "Ag₂ZnSnS₄ ends, before relaxing and in one cell of its face, in AgS, ZnSnS₂ at 2.0 Å (the cut goes through a plane of Ag₂S₂, and leaves it partly filled, with AgS)"], "other_endings": [], "bonding": "shortest distance across 2.18 Å (Ag–O, the film's atom first); contacts within 1.17 times their covalent radii and 0.7 Å of both atoms' shortest: Ag–O 2.1 per nm² at 2.18–2.20 Å, S–Ba 2.1 per nm² at 3.18–3.22 Å", "structure": {"cell_A": [[0.0, 7.916, 0.0], [-12.012, 0.0, 0.0], [0.0, 0.0, 57.6]], "symbols": "O Ba O Nb O O Ba O O Nb O Ba O O Ba O Nb O O Ba O O Nb O Ba O O Ba O Nb O O Ba O O Nb O Ba O O Ba O Nb O O Ba O O Nb O Ba O O Ba O Nb O O Ba O O Nb O Ba O O Ba O Nb O O Ba O O Nb O Ba O O Ba O Nb O O Ba O O Nb O Ba O O Ba O Nb O O Ba O O Nb O Ba O S Ag Zn Sn S S S Ag Ag S Zn Sn S S S Ag Ag S Zn Sn S S S Ag Ag S Zn Sn S S S Ag Ag S Zn Sn S S S Ag Ag S Zn Sn S S Ag S S Ag Zn Sn S S S Ag Ag S Zn Sn S S S Ag Ag S Zn Sn S S S Ag Ag S Zn Sn S S S Ag Ag S Zn Sn S S S Ag Ag S Zn Sn S S Ag S", "substrate_atoms": 104, "positions_from_the_learned_potential_A": [[-6.55, 5.89, 7.2], [-2.87, 4.95, 7.78], [-0.54, 0.85, 8.17], [-6.05, 7.05, 8.53], [-4.35, 3.4, 9.37], [-1.54, 3.59, 9.5], [-2.75, 1.13, 9.64], [-1.22, 6.67, 9.94], [-4.22, 6.82, 9.0], [-5.92, 3.26, 10.35], [-6.07, 1.65, 11.25], [-2.98, 5.16, 11.39], [-5.77, 4.55, 11.66], [-3.07, 7.82, 12.0], [-6.01, 7.21, 12.36], [-2.96, 2.88, 12.56], [-3.0, 1.22, 13.32], [-1.5, 5.68, 14.03], [-4.51, 5.68, 14.03], [-6.01, 3.36, 14.21], [-4.51, 1.04, 14.38], [-1.5, 1.04, 14.38], [-3.0, 5.5, 15.09], [-3.0, 3.85, 15.9], [-0.0, 7.45, 16.07], [-3.0, 6.83, 16.38], [-6.01, 2.17, 16.71], [-3.0, 1.55, 17.02], [-0.0, 5.15, 17.19], [-6.01, 3.49, 18.0], [-4.5, 0.05, 18.71], [-1.51, 0.05, 18.71], [-3.0, 5.64, 18.88], [-1.51, 3.31, 19.05], [-4.5, 3.31, 19.05], [-6.01, 7.78, 19.77], [-5.99, 6.1, 20.5], [-3.01, 1.74, 20.69], [-6.06, 1.18, 21.07], [-2.77, 4.42, 21.44], [-5.95, 3.84, 21.75], [-3.22, 7.26, 21.73], [-2.92, 5.74, 22.74], [-1.27, 2.62, 23.98], [-4.18, 2.23, 23.0], [-5.66, 7.83, 23.44], [-4.49, 5.36, 23.67], [-1.29, 5.69, 23.65], [-3.02, 2.07, 24.44], [-2.92, 0.27, 24.6], [-11.61, 4.24, 25.32], [-3.96, 2.89, 25.84], [-0.55, 5.89, 7.2], [-8.88, 4.95, 7.78], [-6.55, 0.85, 8.17], [-0.05, 7.05, 8.53], [-10.35, 3.4, 9.37], [-7.54, 3.59, 9.5], [-8.75, 1.13, 9.64], [-7.22, 6.67, 9.94], [-10.22, 6.82, 9.0], [-11.93, 3.26, 10.35], [-0.06, 1.65, 11.25], [-8.99, 5.16, 11.39], [-11.78, 4.55, 11.66], [-9.08, 7.82, 12.0], [-0.0, 7.21, 12.36], [-8.97, 2.88, 12.56], [-9.01, 1.22, 13.32], [-7.5, 5.68, 14.03], [-10.52, 5.68, 14.03], [-12.01, 3.36, 14.21], [-10.52, 1.04, 14.38], [-7.5, 1.04, 14.38], [-9.01, 5.5, 15.09], [-9.01, 3.85, 15.9], [-6.01, 7.45, 16.07], [-9.01, 6.83, 16.38], [-12.01, 2.17, 16.71], [-9.01, 1.55, 17.02], [-6.01, 5.15, 17.19], [-12.01, 3.49, 18.0], [-10.5, 0.05, 18.71], [-7.51, 0.05, 18.71], [-9.01, 5.64, 18.88], [-7.51, 3.31, 19.05], [-10.5, 3.31, 19.05], [-12.01, 7.78, 19.77], [-11.98, 6.06, 20.38], [-8.99, 1.84, 20.74], [-0.1, 1.11, 21.16], [-8.85, 4.48, 21.39], [-0.03, 3.89, 21.73], [-8.92, 7.41, 21.68], [-8.91, 5.84, 22.64], [-7.25, 2.13, 23.73], [-10.32, 2.43, 23.24], [-12.0, 0.12, 23.69], [-10.53, 5.65, 23.53], [-7.34, 5.65, 23.63], [-8.98, 1.99, 24.45], [-9.54, 0.3, 25.01], [-6.19, 4.14, 25.45], [-9.04, 3.26, 25.76], [-6.44, 2.55, 50.4], [-8.18, 3.81, 49.52], [-10.9, 2.61, 47.8], [-5.27, 2.8, 48.4], [-9.93, 4.66, 48.2], [-9.78, 0.79, 48.51], [-0.62, 2.74, 46.33], [-8.27, 0.84, 46.49], [-8.13, 4.62, 46.35], [-6.52, 2.69, 46.29], [-5.15, 2.72, 44.41], [-11.15, 2.72, 44.41], [-9.8, 0.7, 44.4], [-9.81, 4.74, 44.4], [-6.56, 2.71, 42.53], [-8.14, 4.69, 42.48], [-8.14, 0.73, 42.48], [-0.55, 2.71, 42.44], [-11.16, 2.72, 40.57], [-5.15, 2.72, 40.56], [-9.8, 4.66, 40.56], [-9.81, 0.78, 40.56], [-0.55, 2.71, 38.69], [-8.14, 0.73, 38.64], [-8.14, 4.69, 38.64], [-6.56, 2.71, 38.6], [-5.15, 2.72, 36.72], [-11.15, 2.72, 36.72], [-9.8, 0.7, 36.72], [-9.81, 4.74, 36.72], [-6.56, 2.71, 34.85], [-8.14, 4.69, 34.8], [-8.14, 0.73, 34.8], [-0.55, 2.71, 34.75], [-11.16, 2.72, 32.88], [-5.15, 2.72, 32.88], [-9.8, 4.66, 32.88], [-9.81, 0.78, 32.88], [-0.55, 2.71, 31.04], [-7.95, 0.7, 31.16], [-8.41, 4.84, 30.69], [-6.62, 2.82, 30.94], [-10.79, 6.5, 29.53], [-11.17, 2.48, 29.05], [-9.64, 0.55, 29.18], [-9.92, 4.59, 28.64], [-2.46, 3.11, 27.49], [-0.45, 1.82, 27.2], [-0.43, 6.51, 50.4], [-2.17, 7.77, 49.52], [-4.89, 6.57, 47.8], [-11.27, 6.76, 48.4], [-3.92, 0.7, 48.2], [-3.78, 4.75, 48.51], [-6.63, 6.7, 46.33], [-2.26, 4.8, 46.49], [-2.13, 0.66, 46.35], [-0.52, 6.65, 46.29], [-11.16, 6.68, 44.41], [-5.15, 6.68, 44.41], [-3.8, 4.66, 44.4], [-3.8, 0.78, 44.4], [-0.55, 6.67, 42.53], [-2.13, 0.73, 42.48], [-2.13, 4.69, 42.48], [-6.56, 6.67, 42.44], [-5.15, 6.68, 40.57], [-11.15, 6.68, 40.56], [-3.8, 0.7, 40.56], [-3.8, 4.74, 40.56], [-6.56, 6.67, 38.69], [-2.13, 4.69, 38.64], [-2.13, 0.73, 38.64], [-0.55, 6.67, 38.6], [-11.16, 6.68, 36.72], [-5.15, 6.68, 36.72], [-3.8, 4.66, 36.72], [-3.8, 0.78, 36.72], [-0.55, 6.67, 34.85], [-2.13, 0.73, 34.8], [-2.13, 4.69, 34.8], [-6.56, 6.67, 34.75], [-5.15, 6.68, 32.88], [-11.15, 6.68, 32.88], [-3.8, 0.7, 32.88], [-3.8, 4.74, 32.88], [-6.53, 6.58, 30.97], [-2.25, 4.59, 30.82], [-2.17, 0.74, 30.88], [-0.58, 6.62, 30.92], [-4.82, 2.74, 29.55], [-5.23, 6.84, 28.91], [-3.86, 4.72, 28.85], [-3.74, 0.86, 28.9], [-8.68, 7.87, 27.01], [-6.44, 6.9, 26.9]], "relaxed_positions_A": [[-6.55, 5.89, 7.2], [-2.87, 4.95, 7.78], [-0.54, 0.85, 8.17], [-6.05, 7.05, 8.53], [-4.35, 3.4, 9.37], [-1.54, 3.59, 9.5], [-2.75, 1.13, 9.64], [-1.22, 6.67, 9.94], [-4.22, 6.82, 9.0], [-5.92, 3.26, 10.35], [-6.07, 1.65, 11.25], [-2.98, 5.16, 11.39], [-5.77, 4.55, 11.66], [-3.07, 7.82, 12.0], [-6.01, 7.21, 12.36], [-2.96, 2.88, 12.56], [-3.0, 1.22, 13.32], [-1.5, 5.68, 14.03], [-4.51, 5.68, 14.03], [-6.01, 3.36, 14.21], [-4.51, 1.04, 14.38], [-1.5, 1.04, 14.38], [-3.0, 5.5, 15.09], [-3.0, 3.85, 15.9], [0.0, 7.45, 16.07], [-3.0, 6.83, 16.38], [-6.01, 2.17, 16.71], [-3.0, 1.55, 17.02], [0.0, 5.15, 17.19], [-6.01, 3.49, 18.0], [-4.5, 0.05, 18.71], [-1.51, 0.05, 18.71], [-3.0, 5.64, 18.88], [-1.51, 3.31, 19.05], [-4.5, 3.31, 19.05], [-6.01, 7.78, 19.77], [-5.99, 6.13, 20.58], [-3.02, 1.73, 20.68], [-6.05, 1.2, 21.05], [-2.8, 4.4, 21.47], [-5.96, 3.83, 21.73], [-3.17, 7.25, 21.75], [-2.93, 5.72, 22.76], [-1.31, 2.51, 23.98], [-4.22, 2.2, 23.04], [-5.71, 7.78, 23.37], [-4.52, 5.33, 23.66], [-1.31, 5.62, 23.68], [-3.05, 1.97, 24.45], [-2.99, 0.17, 24.61], [-11.65, 4.17, 25.26], [-3.95, 2.82, 25.88], [-0.55, 5.89, 7.2], [-8.88, 4.95, 7.78], [-6.55, 0.85, 8.17], [-0.05, 7.05, 8.53], [-10.35, 3.4, 9.37], [-7.54, 3.59, 9.5], [-8.75, 1.13, 9.64], [-7.22, 6.67, 9.94], [-10.22, 6.82, 9.0], [-11.93, 3.26, 10.35], [-0.06, 1.65, 11.25], [-8.99, 5.16, 11.39], [-11.78, 4.55, 11.66], [-9.08, 7.82, 12.0], [-0.0, 7.21, 12.36], [-8.97, 2.88, 12.56], [-9.01, 1.22, 13.32], [-7.5, 5.68, 14.03], [-10.52, 5.68, 14.03], [-12.01, 3.36, 14.21], [-10.52, 1.04, 14.38], [-7.5, 1.04, 14.38], [-9.01, 5.5, 15.09], [-9.01, 3.85, 15.9], [-6.01, 7.45, 16.07], [-9.01, 6.83, 16.38], [-12.01, 2.17, 16.71], [-9.01, 1.55, 17.02], [-6.01, 5.15, 17.19], [-12.01, 3.49, 18.0], [-10.5, 0.05, 18.71], [-7.51, 0.05, 18.71], [-9.01, 5.64, 18.88], [-7.51, 3.31, 19.05], [-10.5, 3.31, 19.05], [-12.01, 7.78, 19.77], [-11.98, 6.08, 20.44], [-8.99, 1.84, 20.73], [-0.09, 1.13, 21.14], [-8.85, 4.47, 21.41], [-0.05, 3.87, 21.69], [-8.9, 7.42, 21.78], [-8.92, 5.82, 22.68], [-7.28, 2.12, 23.74], [-10.35, 2.43, 23.29], [-12.0, 0.06, 23.6], [-10.55, 5.62, 23.54], [-7.37, 5.61, 23.68], [-9.0, 1.95, 24.46], [-9.52, 0.23, 24.99], [-6.17, 4.07, 25.41], [-9.07, 3.17, 25.81], [-6.37, 2.55, 50.43], [-8.1, 3.81, 49.55], [-10.83, 2.61, 47.83], [-5.19, 2.81, 48.43], [-9.85, 4.66, 48.24], [-9.71, 0.79, 48.55], [-0.55, 2.74, 46.37], [-8.2, 0.85, 46.52], [-8.06, 4.62, 46.38], [-6.45, 2.69, 46.32], [-5.08, 2.72, 44.44], [-11.08, 2.72, 44.44], [-9.73, 0.7, 44.44], [-9.73, 4.74, 44.43], [-6.48, 2.72, 42.57], [-8.06, 4.69, 42.52], [-8.06, 0.74, 42.51], [-0.48, 2.72, 42.47], [-11.09, 2.72, 40.6], [-5.08, 2.72, 40.6], [-9.73, 4.66, 40.59], [-9.73, 0.79, 40.59], [-0.48, 2.72, 38.72], [-8.06, 0.73, 38.67], [-8.06, 4.69, 38.67], [-6.48, 2.72, 38.63], [-5.08, 2.72, 36.76], [-11.08, 2.72, 36.75], [-9.73, 0.7, 36.75], [-9.73, 4.74, 36.75], [-6.48, 2.72, 34.88], [-8.06, 4.69, 34.83], [-8.06, 0.74, 34.83], [-0.48, 2.72, 34.79], [-11.09, 2.72, 32.91], [-5.08, 2.72, 32.91], [-9.73, 4.66, 32.91], [-9.73, 0.79, 32.91], [-0.48, 2.71, 31.07], [-7.89, 0.72, 31.13], [-8.35, 4.83, 30.71], [-6.54, 2.82, 30.97], [-10.74, 6.51, 29.55], [-11.11, 2.48, 29.08], [-9.56, 0.54, 29.18], [-9.87, 4.6, 28.68], [-2.45, 3.01, 27.47], [-0.41, 1.77, 27.27], [-0.36, 6.51, 50.43], [-2.1, 7.77, 49.55], [-4.82, 6.57, 47.83], [-11.2, 6.76, 48.43], [-3.85, 0.7, 48.24], [-3.7, 4.75, 48.55], [-6.56, 6.7, 46.37], [-2.19, 4.81, 46.52], [-2.05, 0.67, 46.38], [-0.44, 6.65, 46.32], [-11.09, 6.68, 44.44], [-5.08, 6.68, 44.44], [-3.72, 4.66, 44.44], [-3.73, 0.79, 44.43], [-0.48, 6.67, 42.57], [-2.06, 0.73, 42.52], [-2.06, 4.69, 42.51], [-6.48, 6.67, 42.47], [-5.08, 6.68, 40.6], [-11.08, 6.68, 40.6], [-3.72, 0.7, 40.59], [-3.73, 4.74, 40.59], [-6.48, 6.67, 38.72], [-2.06, 4.69, 38.67], [-2.06, 0.74, 38.67], [-0.48, 6.67, 38.63], [-11.09, 6.68, 36.76], [-5.08, 6.68, 36.75], [-3.72, 4.66, 36.75], [-3.73, 0.79, 36.75], [-0.48, 6.67, 34.88], [-2.06, 0.73, 34.83], [-2.06, 4.69, 34.83], [-6.48, 6.67, 34.79], [-5.08, 6.68, 32.91], [-11.08, 6.68, 32.91], [-3.72, 0.7, 32.91], [-3.73, 4.74, 32.91], [-6.49, 6.56, 31.04], [-2.18, 4.6, 30.83], [-2.11, 0.76, 30.87], [-0.52, 6.62, 30.96], [-4.77, 2.73, 29.53], [-5.22, 6.78, 28.96], [-3.79, 4.7, 28.86], [-3.72, 0.81, 28.92], [-8.74, 7.75, 26.98], [-6.47, 6.82, 26.98]], "largest_force_eV_per_A": 0.039}, "notes_on_the_results": {"warnings": ["Ag₂ZnSnS₄'s bare levels, and so the dipole, are those of its partly filled plane, and may be far from a real surface's. So may the line-up, where the crystals hardly bond.", "The joined cell has rearranged, moving an atom of Ag in Ag₂ZnSnS₄ by 1.8 Å, and another search could end elsewhere."]}, "run_times": ["structure search with the learned potential PET-MAD and D3 (200 atoms): 452 s on 16 vCPUs (Intel Xeon).", "r²SCAN+rVV10 potentials and edges of a bulk crystal in our DFT code, 2 runs (8 to 13 atoms): 5 to 6 s each on 16 vCPUs (AMD EPYC).", "HSE06 band edges of a bulk crystal in our DFT code, 2 runs (8 to 13 atoms): 11 to 12 s each on 16 vCPUs (AMD EPYC).", "r²SCAN+rVV10 relaxation of a slab in our DFT code, 3 runs (96 to 200 atoms): 78 to 1,230 s each on 16 vCPUs (AMD EPYC, Intel Xeon).", "r²SCAN+rVV10 single point of a slab in our DFT code, 3 runs (96 to 200 atoms): 58 to 318 s each on 16 vCPUs (AMD EPYC, Intel Xeon)."]}